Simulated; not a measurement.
{"material": "PdBe", "structure_type": "space group Pm-3m", "space_group": "Pm-3m (221)", "method": "Plane-wave PAW DFT, on a perfect, fully ordered crystal. r²SCAN, PBEsol and RPBE each relaxed it at 0 K within its space group, and searched its primitive cell for a lower electronic or magnetic state. Each keeps its own lattice. The main method is r²SCAN, whose lattice and moments any further method takes, with no such search. Spin–orbit coupling is left out unless it's named. The values are thermal means at 295 K over the interpolated bands' Fermi surface, of both spins. ρλ is the resistivity times the mean free path if every state has the same path, and at equal specularity and reflection a lower one usually means that walls and grain boundaries cost less. Its mean is that of the mean conductivity. The ballistic conductance is per area of the named plane. Sheets are counted in the double-zone scheme where the space group sticks bands together. These values have no lab check of their own.", "conventional_cell_by_method": {"r²SCAN": {"a_A": 2.8129}, "PBEsol": {"a_A": 2.7977}, "RPBE": {"a_A": 2.8497}}, "primitive_cell_in_r²SCAN": {"vectors_A": [[2.8129, 0.0, 0.0], [0.0, 2.8129, 0.0], [0.0, 0.0, 2.8129]], "fractional_sites": [["Pd", 0.0, 0.0, 0.0], ["Be", 0.5, 0.5, 0.5]]}, "doubts": ["Some of these results are doubtful; see the notes after them."], "by_method": {"r²SCAN": {"rho_lambda_1e-16_ohm_m2": 7.97, "ballistic_conductance_1e15_S_m2": {"(001)": 0.932, "(110)": 0.925, "(111)": 0.961, "mean over all planes": 0.941}, "area_of_both_spins_per_A2": 38.4, "mean_speed_1e5_m_s": 8.67, "states_per_eV_and_atom": 0.514}, "PBEsol": {"rho_lambda_1e-16_ohm_m2": 8.06, "ballistic_conductance_1e15_S_m2": {"(001)": 0.928, "(110)": 0.915, "(111)": 0.946, "mean over all planes": 0.93}, "area_of_both_spins_per_A2": 37.9, "mean_speed_1e5_m_s": 8.34, "states_per_eV_and_atom": 0.534}, "RPBE": {"rho_lambda_1e-16_ohm_m2": 8.04, "ballistic_conductance_1e15_S_m2": {"(001)": 0.917, "(110)": 0.918, "(111)": 0.956, "mean over all planes": 0.933}, "area_of_both_spins_per_A2": 38.0, "mean_speed_1e5_m_s": 8.05, "states_per_eV_and_atom": 0.541}, "r²SCAN with spin–orbit coupling": {"rho_lambda_1e-16_ohm_m2": 8.03, "ballistic_conductance_1e15_S_m2": {"(001)": 0.922, "(110)": 0.919, "(111)": 0.955, "mean over all planes": 0.934}, "area_of_both_spins_per_A2": 38.1, "mean_speed_1e5_m_s": 8.58, "states_per_eV_and_atom": 0.517}, "LAK": {"rho_lambda_1e-16_ohm_m2": 8.01, "ballistic_conductance_1e15_S_m2": {"(001)": 0.934, "(110)": 0.92, "(111)": 0.954, "mean over all planes": 0.937}, "area_of_both_spins_per_A2": 38.2, "mean_speed_1e5_m_s": 8.73, "states_per_eV_and_atom": 0.515}, "TASK": {"rho_lambda_1e-16_ohm_m2": 7.64, "ballistic_conductance_1e15_S_m2": {"(001)": 0.955, "(110)": 0.966, "(111)": 1.01, "mean over all planes": 0.981}, "area_of_both_spins_per_A2": 40.0, "mean_speed_1e5_m_s": 9.38, "states_per_eV_and_atom": 0.444}, "HSE06": {"rho_lambda_1e-16_ohm_m2": 8.44, "ballistic_conductance_1e15_S_m2": {"(001)": 0.901, "(110)": 0.875, "(111)": 0.9, "mean over all planes": 0.889}, "area_of_both_spins_per_A2": 36.2, "mean_speed_1e5_m_s": 10.0, "states_per_eV_and_atom": 0.432}}, "mean_rho_lambda": {"range_across_methods_as_percent_of_their_mean": 9.9, "over_copper's_in_the_same_functional": {"r²SCAN": 1.21, "PBEsol": 1.24, "RPBE": 1.16, "r²SCAN with spin–orbit coupling": 1.22, "LAK": 1.21, "TASK": 1.16, "HSE06": 1.28}}, "sheets_in_r²SCAN_at_0_K_with_at_least_1_percent_of_the_area": [{"copies": 1, "form": "open", "percent_of_the_area": 67.0, "mean_speed_1e5_m_s": 5.48}, {"copies": 1, "form": "closed, around holes", "percent_of_the_area": 33.0, "mean_speed_1e5_m_s": 14.4}], "percent_of_the_projected_states_within_0.1_eV_of_the_Fermi_level_in_r²SCAN": {"Pd s": 28, "Pd p": 5, "Pd d": 49, "Be s": 4, "Be p": 14}, "notes_on_the_results": {"doubts": ["Its lattice has imaginary harmonic phonons at 295 K in r²SCAN, PBEsol, RPBE and r²SCAN with spin–orbit coupling, of up to 2.4i meV. Whether the real crystal keeps this structure wasn't calculated."]}, "run_times": ["r²SCAN relaxation of the crystal, with a search for lower electronic states, in the DFT code (2 atoms): 19 s on 32 vCPUs (AMD EPYC 9755).", "PBEsol relaxation of the crystal, with a search for lower electronic states, in the DFT code (2 atoms): 13 s on 32 vCPUs (Intel Xeon).", "RPBE relaxation of the crystal, with a search for lower electronic states, in the DFT code (2 atoms): 25 s on 32 vCPUs (Intel Xeon).", "r²SCAN Fermi surface, in the DFT code (2 atoms): 9 s on 16 vCPUs (AMD EPYC 9755).", "PBEsol Fermi surface, in the DFT code (2 atoms): 12 s on 16 vCPUs (Intel Xeon).", "RPBE Fermi surface, in the DFT code (2 atoms): 10 s on 16 vCPUs (Intel Xeon).", "r²SCAN with spin–orbit coupling Fermi surface, in the DFT code (2 atoms): 16 s on 16 vCPUs (Intel Xeon).", "LAK Fermi surface, in the DFT code (2 atoms): 18 s on 16 vCPUs (Intel Xeon).", "TASK Fermi surface, in the DFT code (2 atoms): 14 s on 16 vCPUs (Intel Xeon).", "HSE06 Fermi surface, in the DFT code (2 atoms): 24 s on 16 vCPUs (Intel Xeon)."]}